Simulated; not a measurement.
{"material": "R-3m Sb(0001) on P4/nmm WO₃(001)", "family": "metals on semiconductors and insulators", "design": {"substrate": "WO3", "film": "Sb", "fit": 1}, "method": "One abrupt interface between two stoichiometric slabs in vacuum, at 0 K, with the film strained to the substrate. Indices are on the axes of each space group's standard setting. Each crystal was relaxed beforehand in r²SCAN+rVV10 in VASP. The learned potential PET-MAD ranked its faces and endings, and with D3 chose the arrangement, and but for magnetic metals and some other magnets set the film's thinning and inner displacements and each slab's far face, which DFT holds as they are. r²SCAN+rVV10 in our DFT code (PAW, 480 eV, dipole correction) relaxed up to 6 Å on each side of the interface, and the same atoms of each slab alone, for up to three pairs of endings. The values are those of the pair with the highest work of separation less the cost of its two cuts, which is the potential's less what the bare slabs gain in DFT. Band edges are those of the unstrained bulk crystals in HSE06, plus any spin–orbit shift from r²SCAN in VASP, lined up by the atoms' potentials in each slab's middle, and followed to the interface along any field there.", "check_against_measurements": {"summary": "The barriers were compared with published measurements on 249 pairs, whatever face was measured and with a pair's two barriers related by its measured gap, and were 0.45 eV off for electrons and 0.53 for holes (root mean square), with the largest misses on wide gaps. Their differences between two substrates under one metal beat predicting none, though for electrons only narrowly without the gaps of over 5 eV, but those between two metals on one substrate didn't: they were 0.44 eV off against 0.38, though 70% of those measured at 0.2 eV or more had the right sign. The works were compared with those of 62 pairs, mostly from liquid drops on ceramics or glass and then raised by 28% (the median by which the solid metals' calculated surface energies exceed their liquids' measured surface tensions), and were 0.76 J/m² too high on average, most of all on nitrides, SiC and diamond, and their differences were worse than predicting none (1.04 against 0.54 J/m²). The dipole is unchecked. Where two metals' barriers were calculated to differ by 0.65 eV or more, the measured difference was typically a third of that, so a ranking of metals is the calculation's, and may not hold in real contacts. The 25 electron barriers that were calculated at 0.6 eV or less, with 1.5 eV or more for holes, were 0.5 eV too low on average. About a fifth of the library was added after this comparison: most of its magnets, ordered alloys and semimetals, every crystal of over 24 atoms, and those with Pr, Nd or a noble gas. Eleven electron barriers with those metals, seven of them Cr's, were then 0.77 eV off, or 0.43 without Cr on BN, which was 2.2 eV too low. Three more were stopped unfinished.", "properties": {"electron barrier": {"bar": "missed, with an error in a change of substrate of 0.63 eV, against a bar of 0.40 and 1.31 for predicting no change", "least_change_taken_as_resolved": "0.65 eV"}, "hole barrier": {"bar": "missed, with an error in a change of substrate of 0.80 eV, against a bar of 0.40 and 1.71 for predicting no change", "least_change_taken_as_resolved": "0.8 eV"}}, "failed": {"a barrier's change between two metals on one substrate": "an error of 0.44 eV, against a bar of 0.40 and 0.38 for predicting no change", "work of separation": "an error in a change of 1.04 J/m², against a bar of 0.45 and 0.54 for predicting no change"}}, "known_limit": "Against measurements of liquid metals on crystals with a gap, this method's works of separation did worse than predicting no change. They are those of ideal, clean faces, and can be many times the measured ones, above all on diamond, SiC and nitrides.", "warnings": ["Nothing tests how far the two crystals would react in time, or whether this interface could be grown. Other faces, endings or oxygen contents can give very different values."], "caution": "Some of these results are doubtful; see the notes after them.", "substrate": {"formula": "WO3", "space_group": "P4/nmm", "lattice_lengths_A": [5.302, 5.302, 3.92], "face": "(001)", "cells_in_the_ending": 1, "outer_planes_before_relaxing": "O, WO₄ at 2.0 Å, W at 2.3 Å (the cut goes through a plane of O₂, and leaves it partly filled, with O)", "on_the_relaxed_bare_face": "each element's outermost atom lies at a depth of 0.0 Å for O and 1.7 Å for W", "hse06_gap_eV": 1.66, "r2scan_rvv10_gap_without_spin_orbit_coupling_eV": 0.94, "spin_orbit_coupling_included": true, "bare_ionisation_energy_eV": 8.54, "bare_electron_affinity_eV": 6.87}, "film": {"formula": "Sb", "space_group": "R-3m", "lattice_lengths_A": [4.33, 4.33, 11.337], "face": "(0001)", "cells_in_the_ending": 1, "outer_planes_before_relaxing": "Sb, Sb at 1.5 Å", "note": "The lattice lengths are the unstrained crystal's, and the bare levels the strained film's.", "bare_work_function_eV": 4.49}, "fit": "5 cells of Sb(0001) on 3 of WO₃(001), with [10-10] along [110], in 84.3 Å² and 184 atoms; the film is strained by +3.9% and +0.0% in the plane and −2.7% along its normal", "values": {"electron_barrier_eV": -0.21, "hole_barrier_eV": 1.87, "work_of_separation_J_per_m2": 0.41, "shortest_distance_across_A": 2.7, "interface_dipole_eV": -2.18}, "standard_errors": {"electron_barrier_eV": 0.21, "hole_barrier_eV": 0.21, "interface_dipole_eV": 0.21}, "definitions": {"electron_barrier_eV": "The substrate's conduction edge less the Fermi level.", "hole_barrier_eV": "The Fermi level less the substrate's valence edge.", "work_of_separation_J_per_m2": "The energy to part the interface into two relaxed slabs, with the film still strained.", "shortest_distance_across_A": "The shortest distance between an atom of the substrate and one of the film.", "interface_dipole_eV": "How far joining raises the film's levels against the substrate's, from where a common vacuum level puts them.", "standard_errors": "Rough allowances for tied endings, a field in a slab, charge in r²SCAN's bands or a semimetal's gap on the k-mesh. They aren't statistical, and leave out the method's own error."}, "search": ["the learned potential PET-MAD, with D3's dispersion, relaxed 32 placings, and has a work of separation of 0.44 J/m² for this one", "WO₃ ends, before relaxing and in one cell of its face, in O, WO₄ at 2.0 Å, W at 2.3 Å (the cut goes through a plane of O₂, and leaves it partly filled, with O)", "Sb ends, before relaxing and in one cell of its face, in Sb, Sb at 1.5 Å"], "other_endings": [], "bonding": "shortest distance across 2.70 Å (Sb–O, the film's atom first); contacts within 1.17 times their covalent radii and 0.7 Å of both atoms' shortest: none", "structure": {"cell_A": [[5.302, 5.302, 0.0], [-10.605, 5.302, 0.0], [0.0, 0.0, 51.84]], "symbols": "O W O O O O W O O W O O O O W O O W O O O O W O O W O O O O W O O W O O O O W O O W O O O O W O O W O O O O W O O W O O O O W O O W O O O O W O O W O O O O W O O W O O O O W O O W O O O O W O O W O O O O W O O W O O O O W O O W O O O O W O O W O O O O W O O W O O O O W O O W O O O O W O Sb Sb Sb Sb Sb Sb Sb Sb Sb Sb Sb Sb Sb Sb Sb Sb Sb Sb Sb Sb Sb Sb Sb Sb Sb Sb Sb Sb Sb Sb Sb Sb Sb Sb Sb Sb Sb Sb Sb Sb", "substrate_atoms": 144, "positions_from_the_learned_potential_A": [[-5.3, 7.95, 6.79], [-5.3, 7.96, 8.48], [-1.35, 6.6, 8.75], [-3.95, 6.6, 8.75], [-3.96, 9.31, 8.74], [-6.66, 4.0, 8.74], [-2.65, 5.3, 9.17], [-5.31, 7.96, 10.8], [-2.65, 5.3, 10.89], [-5.3, 7.95, 12.55], [-1.33, 6.63, 12.81], [-3.98, 6.63, 12.81], [-3.98, 9.28, 12.81], [-6.63, 3.98, 12.81], [-2.65, 5.3, 13.07], [-5.3, 7.95, 14.72], [-2.65, 5.3, 14.82], [-5.3, 7.95, 16.47], [-1.33, 6.63, 16.73], [-3.98, 6.63, 16.73], [-3.98, 9.28, 16.73], [-6.63, 3.98, 16.73], [-2.65, 5.3, 16.99], [-5.3, 7.95, 18.64], [-2.65, 5.3, 18.74], [-5.3, 7.95, 20.39], [-1.33, 6.63, 20.65], [-3.98, 6.63, 20.65], [-3.98, 9.28, 20.65], [-6.63, 3.98, 20.65], [-2.65, 5.3, 20.91], [-5.3, 7.95, 22.56], [-2.65, 5.3, 22.66], [-5.3, 7.95, 24.31], [-1.33, 6.63, 24.57], [-3.98, 6.63, 24.57], [-3.98, 9.28, 24.57], [-6.63, 3.98, 24.57], [-2.66, 5.3, 24.89], [-5.35, 7.91, 26.58], [-2.67, 5.28, 26.65], [-5.33, 7.93, 28.29], [-1.29, 6.67, 28.57], [-4.01, 6.64, 28.69], [-4.01, 9.24, 28.68], [-6.6, 3.96, 28.74], [-2.63, 5.32, 28.9], [-2.5, 5.46, 30.61], [-0.0, 2.65, 6.79], [0.01, 2.65, 8.48], [-6.66, 6.6, 8.75], [-9.25, 6.6, 8.75], [1.35, 4.01, 8.74], [3.94, 4.0, 8.74], [-7.95, 5.3, 9.17], [-0.0, 2.66, 10.8], [-7.95, 5.3, 10.89], [0.0, 2.65, 12.55], [-6.63, 6.63, 12.81], [1.33, 1.33, 12.81], [1.33, 3.98, 12.81], [-6.63, 9.28, 12.81], [-7.95, 5.3, 13.07], [0.0, 2.65, 14.72], [-7.95, 5.3, 14.82], [0.0, 2.65, 16.47], [-6.63, 6.63, 16.73], [1.33, 1.33, 16.73], [1.33, 3.98, 16.73], [-6.63, 9.28, 16.73], [-7.95, 5.3, 16.99], [0.0, 2.65, 18.64], [-7.95, 5.3, 18.74], [0.0, 2.65, 20.39], [-6.63, 6.63, 20.65], [1.33, 1.33, 20.65], [1.33, 3.98, 20.65], [-6.63, 9.28, 20.65], [-7.95, 5.3, 20.91], [0.0, 2.65, 22.56], [-7.95, 5.3, 22.66], [0.0, 2.65, 24.31], [-6.63, 6.63, 24.57], [1.33, 1.33, 24.57], [1.33, 3.98, 24.57], [-6.63, 9.28, 24.57], [-7.95, 5.3, 24.89], [-0.04, 2.62, 26.58], [-7.94, 5.3, 26.66], [-0.01, 2.64, 28.29], [-6.62, 6.64, 28.76], [1.29, 1.33, 28.68], [1.29, 3.95, 28.68], [-6.61, 9.26, 28.68], [-7.98, 5.28, 28.93], [-8.06, 5.28, 30.66], [-0.0, 7.95, 6.79], [-5.3, 2.65, 8.48], [-1.35, 1.3, 8.75], [1.35, 6.6, 8.75], [-3.96, 4.01, 8.74], [-1.36, 4.0, 8.74], [2.66, 5.3, 9.17], [-5.31, 2.66, 10.8], [2.65, 5.3, 10.89], [-0.0, 7.95, 12.55], [-1.33, 1.33, 12.81], [1.33, 6.63, 12.81], [-3.98, 3.98, 12.81], [-1.33, 3.98, 12.81], [2.65, 5.3, 13.07], [-0.0, 7.95, 14.72], [2.65, 5.3, 14.82], [-0.0, 7.95, 16.47], [-1.33, 1.33, 16.73], [1.33, 6.63, 16.73], [-3.98, 3.98, 16.73], [-1.33, 3.98, 16.73], [2.65, 5.3, 16.99], [-0.0, 7.95, 18.64], [2.65, 5.3, 18.74], [-0.0, 7.95, 20.39], [-1.33, 1.33, 20.65], [1.33, 6.63, 20.65], [-3.98, 3.98, 20.65], [-1.33, 3.98, 20.65], [2.65, 5.3, 20.91], [-0.0, 7.95, 22.56], [2.65, 5.3, 22.66], [-0.0, 7.95, 24.31], [-1.33, 1.33, 24.57], [1.33, 6.63, 24.57], [-3.98, 3.98, 24.57], [-1.33, 3.98, 24.57], [2.65, 5.31, 24.89], [-5.21, 2.74, 26.58], [2.65, 5.32, 26.66], [-5.28, 2.67, 28.29], [-1.31, 1.34, 28.76], [1.3, 6.65, 28.74], [-3.98, 3.97, 28.81], [-1.31, 3.95, 28.69], [2.65, 5.29, 28.93], [2.65, 5.2, 30.65], [-2.99, 1.68, 45.05], [-3.72, 4.14, 43.59], [-1.28, 3.4, 41.29], [-2.01, 5.85, 39.84], [-3.76, 4.09, 37.64], [-1.31, 3.37, 36.18], [2.2, 6.82, 33.92], [-3.86, 3.99, 32.51], [-6.18, 4.87, 45.05], [-6.9, 7.32, 43.59], [-4.46, 6.58, 41.29], [-5.19, 9.03, 39.84], [-6.94, 7.28, 37.64], [-4.49, 6.55, 36.18], [-6.33, 4.75, 33.92], [-6.97, 7.22, 32.42], [-1.93, 5.93, 45.05], [-2.66, 8.39, 43.59], [-0.22, 7.64, 41.29], [-6.25, 4.79, 39.84], [-2.7, 8.34, 37.64], [-0.26, 7.6, 36.19], [-2.07, 5.79, 33.95], [-2.76, 8.23, 32.44], [1.25, 2.75, 45.05], [0.52, 5.2, 43.59], [2.96, 4.46, 41.29], [-3.07, 1.61, 39.84], [0.48, 5.15, 37.64], [2.94, 4.44, 36.18], [1.17, 2.65, 33.87], [0.37, 5.1, 32.44], [-5.12, 9.11, 45.05], [-0.54, 0.96, 43.59], [-8.7, 5.52, 41.29], [1.17, 2.67, 39.84], [-0.58, 0.91, 37.64], [-8.72, 5.5, 36.18], [-5.21, 9.03, 33.88], [-0.64, 0.88, 32.41]], "relaxed_positions_A": [[-5.3, 7.95, 6.79], [-5.3, 7.96, 8.48], [-1.35, 6.6, 8.75], [-3.95, 6.6, 8.75], [-3.96, 9.31, 8.74], [-6.66, 4.0, 8.74], [-2.65, 5.3, 9.17], [-5.31, 7.96, 10.8], [-2.65, 5.3, 10.89], [-5.3, 7.95, 12.55], [-1.33, 6.63, 12.81], [-3.98, 6.63, 12.81], [-3.98, 9.28, 12.81], [-6.63, 3.98, 12.81], [-2.65, 5.3, 13.07], [-5.3, 7.95, 14.72], [-2.65, 5.3, 14.82], [-5.3, 7.95, 16.47], [-1.33, 6.63, 16.73], [-3.98, 6.63, 16.73], [-3.98, 9.28, 16.73], [-6.63, 3.98, 16.73], [-2.65, 5.3, 16.99], [-5.3, 7.95, 18.64], [-2.65, 5.3, 18.74], [-5.3, 7.95, 20.39], [-1.33, 6.63, 20.65], [-3.98, 6.63, 20.65], [-3.98, 9.28, 20.65], [-6.63, 3.98, 20.65], [-2.65, 5.3, 20.91], [-5.3, 7.95, 22.56], [-2.65, 5.3, 22.66], [-5.3, 7.95, 24.31], [-1.33, 6.63, 24.57], [-3.98, 6.63, 24.57], [-3.98, 9.28, 24.57], [-6.63, 3.98, 24.57], [-2.65, 5.3, 24.85], [-5.33, 7.92, 26.49], [-2.67, 5.29, 26.6], [-5.31, 7.95, 28.21], [-1.3, 6.66, 28.52], [-4.01, 6.65, 28.62], [-4.0, 9.24, 28.6], [-6.6, 3.95, 28.68], [-2.64, 5.31, 28.84], [-2.54, 5.42, 30.56], [-0.0, 2.65, 6.79], [0.01, 2.65, 8.48], [-6.66, 6.6, 8.75], [-9.25, 6.6, 8.75], [1.35, 4.01, 8.74], [3.94, 4.0, 8.74], [-7.95, 5.3, 9.17], [-0.0, 2.66, 10.8], [-7.95, 5.3, 10.89], [0.0, 2.65, 12.55], [-6.63, 6.63, 12.81], [1.33, 1.33, 12.81], [1.33, 3.98, 12.81], [-6.63, 9.28, 12.81], [-7.95, 5.3, 13.07], [0.0, 2.65, 14.72], [-7.95, 5.3, 14.82], [0.0, 2.65, 16.47], [-6.63, 6.63, 16.73], [1.33, 1.33, 16.73], [1.33, 3.98, 16.73], [-6.63, 9.28, 16.73], [-7.95, 5.3, 16.99], [0.0, 2.65, 18.64], [-7.95, 5.3, 18.74], [0.0, 2.65, 20.39], [-6.63, 6.63, 20.65], [1.33, 1.33, 20.65], [1.33, 3.98, 20.65], [-6.63, 9.28, 20.65], [-7.95, 5.3, 20.91], [0.0, 2.65, 22.56], [-7.95, 5.3, 22.66], [0.0, 2.65, 24.31], [-6.63, 6.63, 24.57], [1.33, 1.33, 24.57], [1.33, 3.98, 24.57], [-6.63, 9.28, 24.57], [-7.95, 5.3, 24.86], [-0.02, 2.63, 26.49], [-7.94, 5.3, 26.61], [-0.0, 2.65, 28.21], [-6.62, 6.64, 28.68], [1.29, 1.34, 28.62], [1.3, 3.95, 28.6], [-6.61, 9.25, 28.61], [-7.96, 5.3, 28.88], [-8.06, 5.29, 30.6], [-0.0, 7.95, 6.79], [-5.3, 2.65, 8.48], [-1.35, 1.3, 8.75], [1.35, 6.6, 8.75], [-3.96, 4.01, 8.74], [-1.36, 4.0, 8.74], [2.66, 5.3, 9.17], [-5.31, 2.66, 10.8], [2.65, 5.3, 10.89], [0.0, 7.95, 12.55], [-1.33, 1.33, 12.81], [1.33, 6.63, 12.81], [-3.98, 3.98, 12.81], [-1.33, 3.98, 12.81], [2.65, 5.3, 13.07], [0.0, 7.95, 14.72], [2.65, 5.3, 14.82], [0.0, 7.95, 16.47], [-1.33, 1.33, 16.73], [1.33, 6.63, 16.73], [-3.98, 3.98, 16.73], [-1.33, 3.98, 16.73], [2.65, 5.3, 16.99], [0.0, 7.95, 18.64], [2.65, 5.3, 18.74], [0.0, 7.95, 20.39], [-1.33, 1.33, 20.65], [1.33, 6.63, 20.65], [-3.98, 3.98, 20.65], [-1.33, 3.98, 20.65], [2.65, 5.3, 20.91], [0.0, 7.95, 22.56], [2.65, 5.3, 22.66], [0.0, 7.95, 24.31], [-1.33, 1.33, 24.57], [1.33, 6.63, 24.57], [-3.98, 3.98, 24.57], [-1.33, 3.98, 24.57], [2.65, 5.3, 24.86], [-5.24, 2.71, 26.5], [2.65, 5.31, 26.61], [-5.29, 2.66, 28.22], [-1.31, 1.34, 28.68], [1.3, 6.66, 28.69], [-3.99, 3.96, 28.72], [-1.3, 3.95, 28.63], [2.65, 5.3, 28.88], [2.65, 5.2, 30.6], [-2.98, 1.71, 45.01], [-3.7, 4.17, 43.55], [-1.26, 3.42, 41.26], [-1.99, 5.88, 39.81], [-3.74, 4.12, 37.61], [-1.3, 3.39, 36.13], [2.21, 6.83, 33.85], [-3.87, 3.99, 32.43], [-6.16, 4.89, 45.01], [-6.88, 7.35, 43.55], [-4.44, 6.6, 41.26], [-5.17, 9.06, 39.81], [-6.93, 7.3, 37.61], [-4.48, 6.57, 36.13], [-6.34, 4.78, 33.85], [-6.96, 7.27, 32.34], [-1.92, 5.95, 45.01], [-2.64, 8.41, 43.55], [-0.2, 7.66, 41.26], [-6.23, 4.81, 39.81], [-2.68, 8.36, 37.61], [-0.24, 7.63, 36.13], [-2.08, 5.8, 33.9], [-2.76, 8.24, 32.36], [1.27, 2.77, 45.01], [0.54, 5.23, 43.55], [2.98, 4.48, 41.26], [-3.05, 1.63, 39.81], [0.5, 5.18, 37.61], [2.95, 4.46, 36.13], [1.18, 2.67, 33.83], [0.36, 5.11, 32.37], [-5.1, 9.13, 45.01], [-0.52, 0.99, 43.55], [-8.68, 5.54, 41.26], [1.19, 2.69, 39.81], [-0.56, 0.94, 37.61], [-8.71, 5.52, 36.13], [-5.2, 9.05, 33.83], [-0.6, 0.9, 32.34]], "largest_force_eV_per_A": 0.064}, "notes_on_the_results": {"warnings": ["Alone, the slab of WO₃ carries a field, by which its bare levels were moved 0.13 eV.", "WO₃'s bare levels, and so the dipole, are those of its partly filled plane, and may be far from a real surface's. So may the line-up, where the crystals hardly bond.", "The Fermi level has reached r²SCAN's own conduction band, whose carriers hold it back, so the barriers are less sure. The edges are read just behind the relaxed atoms.", "A negative barrier's size isn't reliable, since the edges were corrected after the charge had settled, and the k-mesh misses the band's extremum. It means that there is little or no barrier, and that the other is about the gap.", "Sb has few states at its Fermi level, which its faces, strain or doping can therefore move, and it's calculated without spin–orbit coupling."]}, "run_times": ["structure search with the learned potential PET-MAD and D3 (184 atoms): 490 s on 16 vCPUs (Intel Xeon).", "r²SCAN+rVV10 potentials and edges of a bulk crystal in our DFT code (8 atoms): 8 s on 16 vCPUs (Intel Xeon).", "HSE06 band edges of a bulk crystal in our DFT code (8 atoms): 5 s on 16 vCPUs (AMD EPYC).", "r²SCAN+rVV10 relaxation of a slab in our DFT code, 3 runs (40 to 184 atoms): 27 to 949 s each on 16 vCPUs (AMD EPYC, Intel Xeon).", "r²SCAN+rVV10 single point of a slab in our DFT code, 2 runs (144 to 184 atoms): 158 to 489 s each on 60 vCPUs (AMD EPYC).", "r²SCAN+rVV10 single point of a slab in our DFT code (40 atoms): 58 s on 16 vCPUs (AMD EPYC)."]}